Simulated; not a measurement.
{"formula": "Y2Mn3Ge5", "space_group": "Ibam", "property": "magnetic ground state among collinear orders", "method": {"name": "r²SCAN", "program": "dft", "known_error": "On metals of V to Ni other than oxides and halides in our tests, it told rightly whether a magnet has a net moment or is an antiferromagnet in 82 of 96, made strong magnets' net moments 14% too large on average, and gave moments to 13 of 22 that have no magnetic order. Its competing phases and elements may have used any of our builds. Put on one zero, their energies agreed within 0.13 meV per atom in nine of ten, but about one magnetic run in fifty ended in another state."}, "notes": ["The moments are spins alone, and a site's is that within a sphere whose radius is about 0.4 of its atom's shortest bond.", "A label such as Mn1 counts that element's sites, in the structure's order.", "Plain r²SCAN's moments in the antiferromagnetic metals that we tested were about right where the measured ones are large, but 1 to 2 μB too high where those are about 2 μB or less. Plain r²SCAN also gives moments, small or large, to many metals that have no magnetic order."], "caution": "Some of these results are doubtful; see the notes after them.", "values": {"magnetic_order": "antiferromagnetic", "kind_of_order_is_decided_in_this_method": false, "net_moment_μB_per_formula_unit": 0.0, "site_moments_μB": {"Y": [0.03, -0.03], "Mn1": [3.35, -3.35], "Mn2": [2.88, -2.88, 2.74, -2.74], "Ge1": [0.03, -0.03], "Ge3": [0.04, -0.04, 0.0]}, "list_of_orders": [{"order": "spins opposed in none of the Mn1–Mn1 pairs at 2.96 Å, none of the Mn2–Mn2 pairs at 3.41 Å, none at 3.85 Å and all of the Mn1–Mn2 pairs at 4.69 Å", "energy_meV_per_magnetic_atom": -1.6}, {"order": "parallel spins", "energy_meV_per_magnetic_atom": 0}, {"order": "spins opposed in all of the Mn1–Mn1 pairs at 2.96 Å, none of the Mn2–Mn2 pairs at 3.41 Å, none at 3.85 Å and half of the Mn1–Mn2 pairs at 4.69 Å", "energy_meV_per_magnetic_atom": 5.1}, {"order": "the ground state's order (spins opposed in half of the Mn1–Mn1 pairs at 2.96 Å, half of the Mn2–Mn2 pairs at 3.41 Å, half at 3.85 Å and 3/4 of the Mn1–Mn2 pairs at 4.69 Å)", "energy_meV_per_magnetic_atom": 12.6}]}, "structure": {"cell": {"a": 9.967, "b": 12.297, "c": 5.81}, "sites": [["Y", "8j", 0.2351, 0.3637, 0], ["Mn", "4a", 0, 0, 0.25], ["Mn", "8j", 0.0846, 0.6451, 0], ["Ge", "4b", 0.5, 0, 0.25], ["Ge", "8g", 0, 0.2103, 0.25], ["Ge", "8j", 0.1834, 0.0956, 0]], "relaxed_in": "r²SCAN", "starting_structure": "a guess, made by putting other elements into another crystal's structure, and relaxing or resizing it with learned potentials"}, "ground_state": {"method": "r²SCAN", "program": "dft", "energy_above_hull_meV_per_atom": 92}, "notes_on_the_results": {"notes": ["By their coarse meshes of k-points, the list's energies can be several meV off.", "The magnetic order is undecided, since the lowest states are too close to rank with confidence. One of them has a net moment of 5.1 μB per formula unit, and the values are for another. Spins are opposed in half of the Mn1–Mn1 pairs at 2.91 Å and in half of the Mn2–Mn2 pairs at 3.36 Å.", "This is the lowest state found from 19 collinear starts. The list's distances and energies, per Mn, are from rougher runs with fewer k-points, on the structure relaxed from parallel spins. With the two compared states relaxed and with the full k-points, this state lies 13.1 meV per Mn below parallel spins. The order that is lowest in the list ends 2.3 meV per Mn above this one. The list leaves out further states, from +6.5 up.", "In its magnetic order, a distortion strains the crystal by up to 0.8% and shifts atoms by up to 0.08 Å, which is averaged out in the structure that is given."]}}